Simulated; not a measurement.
{"material": "R-3m NaInSe₂(10-14) on Pmc2₁ ScAlN₂(110) [wurtzite (10-10)]", "family": "junctions of semiconductors and insulators", "design": {"substrate": "ScAlN2", "film": "NaInSe2", "fit": 1}, "method": "One abrupt interface between two stoichiometric slabs in vacuum, at 0 K, with the film strained to the substrate. Indices are on the axes of each space group's standard setting. Each crystal was relaxed beforehand in r²SCAN+rVV10 in VASP. The learned potential PET-MAD ranked its faces and endings, and with D3 chose the arrangement, and but for magnetic metals and some other magnets set the film's thinning and inner displacements and each slab's far face, which DFT holds as they are. r²SCAN+rVV10 in our DFT code (PAW, 480 eV, dipole correction) relaxed up to 6 Å on each side of the interface, and the same atoms of each slab alone, for up to three pairs of endings. The values are those of the pair with the highest work of separation less the cost of its two cuts, which is the potential's less what the bare slabs gain in DFT. Band edges are those of the unstrained bulk crystals in HSE06, plus any spin–orbit shift from r²SCAN in VASP, lined up by the atoms' potentials in each slab's middle, and followed to the interface along any field there.", "check_against_measurements": {"summary": "The valence offsets were compared with published measurements on 103 pairs, whatever face was measured, and the conduction offsets on 40, many of them derived from measured gaps. They were 0.91 and 0.93 eV off (root mean square). Half of the valence offsets were within 0.38 eV, but 19 missed by over 1 eV, and the worst by 3.9 eV. Sorted afterwards, those with a face that is said to be made neutral by a partly filled plane, or with a warning of a field, did no better than predicting no change, and those with a gap of over 6 eV were about 1.2 eV off. The work and the dipole are unchecked. About a fifth of the library was added after this comparison: most of its magnets, ordered alloys and semimetals, every crystal of over 24 atoms, and those with Pr, Nd or a noble gas.", "properties": {"valence offset": {"bar": "missed, with a mean error in a change of 0.92 eV, against a bar of 0.35 and 1.76 for predicting no change", "least_change_taken_as_resolved": "0.95 eV"}, "conduction offset": {"bar": "missed, with a mean error in a change of 0.70 eV, against a bar of 0.35 and 1.42 for predicting no change", "least_change_taken_as_resolved": "0.95 eV"}}}, "known_limit": "Our DFT code often warns that a k-mesh, which is shifted off Γ, lacks the crystal's symmetry. For 107 bulk crystals with that warning, the HSE06 gaps were within 0.1 eV of VASP's. Its effect on the slabs is untested.", "warnings": ["ScAlN₂ is a small ordered cell, which stands for a crystal whose mixed atoms are usually disordered. Its gap and band edges may differ from a random one's by a few tenths of an eV.", "Nothing tests how far the two crystals would react in time, or whether this interface could be grown. Other faces, endings or oxygen contents can give very different values."], "caution": "Some of these results are doubtful; see the notes after them.", "substrate": {"formula": "ScAlN2", "space_group": "Pmc2_1", "lattice_lengths_A": [3.322, 5.916, 4.934], "face": "(110)", "cells_in_the_ending": 1, "outer_planes_before_relaxing": "ScAlN₂, ScAlN₂ at 1.0 Å, ScAlN₂ at 3.0 Å", "on_the_relaxed_bare_face": "each element's outermost atom lies at a depth of 0.0 Å for Sc, 0.1 Å for N and 0.5 Å for Al", "hse06_gap_eV": 4.21, "r2scan_rvv10_gap_without_spin_orbit_coupling_eV": 3.37, "spin_orbit_coupling_included": false, "bare_ionisation_energy_eV": 5.17, "bare_electron_affinity_eV": 0.96}, "film": {"formula": "NaInSe2", "space_group": "R-3m", "lattice_lengths_A": [3.979, 3.979, 20.692], "face": "(10-14)", "cells_in_the_ending": 1, "outer_planes_before_relaxing": "NaInSe₂, NaInSe₂ at 3.0 Å", "on_the_relaxed_bare_face": "each element's outermost atom lies at a depth of 0.0 Å for Se, 0.2 Å for Na and 0.5 Å for In", "note": "The lattice lengths are the unstrained crystal's, and the bare levels the strained film's.", "hse06_gap_eV": 1.78, "r2scan_rvv10_gap_without_spin_orbit_coupling_eV": 1.46, "spin_orbit_coupling_included": true, "bare_ionisation_energy_eV": 5.58, "bare_electron_affinity_eV": 3.8}, "fit": "3 cells of NaInSe₂(10-14) on 3 of ScAlN₂(110), with [20-2-1] along [1-11], in 100.4 Å² and 264 atoms; the film is strained by +2.2% and −0.7% in the plane and −0.2% along its normal", "values": {"valence_offset_eV": -0.08, "conduction_offset_eV": -2.5, "work_of_separation_J_per_m2": 0.93, "shortest_distance_across_A": 2.16, "interface_dipole_eV": 0.34, "alignment": "between types I and II, as the two valence edges are nearly level"}, "standard_errors": {}, "definitions": {"valence_offset_eV": "The film's valence edge less the substrate's.", "conduction_offset_eV": "The film's conduction edge less the substrate's.", "work_of_separation_J_per_m2": "The energy to part the interface into two relaxed slabs, with the film still strained.", "shortest_distance_across_A": "The shortest distance between an atom of the substrate and one of the film.", "interface_dipole_eV": "How far joining raises the film's levels against the substrate's, from where a common vacuum level puts them."}, "search": ["the learned potential PET-MAD, with D3's dispersion, relaxed 32 placings, and has a work of separation of 0.99 J/m² for this one", "ScAlN₂ ends, before relaxing and in one cell of its face, in ScAlN₂, ScAlN₂ at 1.0 Å, ScAlN₂ at 3.0 Å", "NaInSe₂ ends, before relaxing and in one cell of its face, in NaInSe₂, NaInSe₂ at 3.0 Å", "ScAlN₂'s indices are on its ordered cell's axes, and its (110) is the (10-10) face of its parent wurtzite"], "other_endings": [], "bonding": "shortest distance across 2.16 Å (In–N, the film's atom first); contacts within 1.17 times their covalent radii and 0.7 Å of both atoms' shortest: In–N 2.0 per nm² at 2.16–2.17 Å, Na–N 2.0 per nm² at 2.37–2.47 Å, Se–Al 1.0 per nm² at 2.54 Å, Se–Sc 5.0 per nm² at 2.66–3.27 Å, Na–Al 1.0 per nm² at 2.94 Å, Na–Sc 1.0 per nm² at 3.49 Å", "structure": {"cell_A": [[4.934, 6.784, 0.0], [-9.868, 6.784, 0.0], [0.0, 0.0, 56.0]], "symbols": "N Sc Al N N Al Sc N N Sc Al N N Al Sc N N Sc Al N N Al Sc N N Sc Al N N Al Sc N N Sc Al N N Al Sc N N Sc Al N N Al Sc N N Sc Al N N Al Sc N N Sc Al N N Al Sc N N Sc Al N N Al Sc N N Sc Al N N Al Sc N N Sc Al N N Al Sc N N Sc Al N N Al Sc N N Sc Al N N Al Sc N N Sc Al N N Al Sc N N Sc Al N N Al Sc N N Sc Al N N Al Sc N N Sc Al N N Al Sc N N Sc Al N N Al Sc N N Sc Al N N Al Sc N N Sc Al N N Al Sc N N Sc Al N N Al Sc N Se Na In Se Se Na In Se Se Na In Se Se Na In Se Se Na In Se Se Na In Se Se Na In Se Se Na In Se Se Na In Se Se Na In Se Se Na In Se Se Na In Se Se Na In Se Se Na In Se Se Na In Se Se Na In Se Se Na In Se Se Na In Se Se Na In Se Se Na In Se Se Na In Se Se Na In Se Se Na In Se Se Na In Se", "substrate_atoms": 168, "positions_from_the_learned_potential_A": [[-5.37, 4.73, 7.47], [-2.42, 11.46, 7.31], [-2.27, 8.01, 7.79], [-0.53, 7.91, 7.43], [-7.93, 6.41, 8.24], [-4.9, 13.14, 8.28], [-0.01, 9.66, 8.3], [-2.77, 9.68, 8.41], [-5.26, 6.38, 10.24], [-7.41, 6.29, 10.27], [-2.37, 9.66, 10.32], [-0.5, 9.54, 10.33], [-2.96, 8.08, 11.13], [-4.86, 7.99, 11.2], [-4.94, 4.52, 11.25], [-2.78, 11.26, 11.29], [-0.31, 8.01, 13.11], [-2.47, 7.97, 13.13], [-2.38, 11.28, 13.18], [-5.43, 4.39, 13.24], [-2.96, 9.74, 14.04], [-4.84, 9.63, 14.1], [-4.94, 6.16, 14.15], [-7.71, 6.12, 14.17], [-0.31, 9.64, 16.01], [-2.47, 9.59, 16.03], [-7.31, 6.12, 16.07], [-5.43, 6.02, 16.13], [-2.96, 11.36, 16.94], [-4.84, 11.26, 17.0], [-0.0, 7.78, 17.04], [-2.77, 7.74, 17.07], [-5.24, 4.48, 18.9], [-2.47, 11.22, 18.92], [-2.38, 7.75, 18.97], [-0.5, 7.64, 19.03], [-7.9, 6.2, 19.84], [-4.84, 12.88, 19.9], [-0.0, 9.41, 19.94], [-2.77, 9.37, 19.96], [-5.25, 6.13, 21.77], [-7.42, 6.07, 21.83], [-2.37, 9.38, 21.86], [-0.49, 9.29, 21.93], [-2.94, 7.85, 22.74], [-4.82, 7.74, 22.72], [-4.91, 4.3, 22.77], [-2.82, 10.98, 22.83], [-0.34, 7.71, 24.73], [-2.56, 7.71, 24.78], [-2.37, 11.02, 24.71], [-5.44, 4.16, 24.75], [-3.05, 9.56, 25.72], [-4.89, 9.34, 25.53], [-5.0, 5.96, 25.75], [-7.59, 5.9, 25.5], [-5.37, 11.51, 7.47], [2.52, 4.68, 7.31], [-7.2, 8.01, 7.79], [-5.46, 7.91, 7.43], [1.93, 6.41, 8.24], [0.04, 6.36, 8.28], [-4.94, 9.66, 8.3], [-7.7, 9.68, 8.41], [4.61, 6.38, 10.24], [2.46, 6.29, 10.27], [-7.3, 9.66, 10.32], [-5.43, 9.54, 10.33], [-7.9, 8.08, 11.13], [0.08, 1.21, 11.2], [-4.94, 11.3, 11.25], [2.16, 4.48, 11.29], [-5.24, 8.01, 13.11], [-7.4, 7.97, 13.13], [2.56, 4.5, 13.18], [-5.43, 11.18, 13.24], [1.97, 2.95, 14.04], [0.09, 2.85, 14.1], [-4.94, 12.94, 14.15], [2.16, 6.12, 14.17], [-5.24, 9.64, 16.01], [-7.4, 9.59, 16.03], [2.56, 6.12, 16.07], [-5.43, 12.8, 16.13], [1.97, 4.58, 16.94], [0.09, 4.47, 17.0], [-4.94, 7.78, 17.04], [-7.71, 7.74, 17.07], [-5.24, 11.26, 18.9], [2.46, 4.44, 18.92], [-7.31, 7.75, 18.97], [-5.43, 7.64, 19.03], [1.97, 6.2, 19.84], [0.09, 6.1, 19.9], [-4.94, 9.41, 19.94], [-7.71, 9.37, 19.96], [-5.25, 12.89, 21.79], [2.45, 6.08, 21.84], [-7.33, 9.39, 21.86], [-5.45, 9.31, 21.92], [-7.92, 7.85, 22.72], [0.08, 0.93, 22.76], [-4.97, 11.06, 22.84], [2.14, 4.23, 22.87], [-5.19, 7.75, 24.57], [-7.34, 7.78, 24.7], [2.5, 4.24, 24.82], [-5.48, 10.97, 24.88], [1.88, 2.7, 25.66], [0.14, 2.6, 25.25], [-4.65, 12.67, 25.74], [2.0, 5.83, 25.77], [-0.44, 4.73, 7.47], [-2.42, 4.68, 7.31], [2.67, 8.01, 7.79], [-0.53, 1.12, 7.43], [-3.0, 6.41, 8.24], [-4.9, 6.36, 8.28], [-0.01, 2.88, 8.3], [-2.77, 2.9, 8.41], [-0.33, 6.38, 10.24], [-2.48, 6.29, 10.27], [-2.37, 2.87, 10.32], [-0.5, 2.75, 10.33], [1.97, 8.08, 11.13], [0.08, 7.99, 11.2], [-0.01, 4.52, 11.25], [-2.78, 4.48, 11.29], [-0.31, 1.23, 13.11], [2.46, 7.97, 13.13], [-2.38, 4.5, 13.18], [-0.5, 4.39, 13.24], [-2.96, 2.95, 14.04], [0.09, 9.63, 14.1], [-0.0, 6.16, 14.15], [-2.77, 6.12, 14.17], [-0.31, 2.85, 16.01], [-2.47, 2.81, 16.03], [-2.38, 6.12, 16.07], [-0.5, 6.02, 16.13], [-2.96, 4.58, 16.94], [-4.84, 4.47, 17.0], [-0.0, 1.0, 17.04], [2.16, 7.74, 17.07], [-0.31, 4.48, 18.9], [-2.47, 4.44, 18.92], [2.56, 7.75, 18.97], [-0.5, 0.86, 19.03], [-2.96, 6.2, 19.84], [-4.84, 6.1, 19.9], [-0.0, 2.63, 19.94], [-2.77, 2.59, 19.96], [-0.29, 6.13, 21.79], [-2.46, 6.1, 21.82], [-2.38, 2.58, 21.86], [-0.49, 2.51, 21.94], [1.97, 7.83, 22.79], [0.09, 7.74, 22.8], [-0.03, 4.32, 22.81], [-2.76, 4.22, 22.76], [-0.32, 0.9, 24.67], [2.45, 7.7, 24.83], [-2.47, 4.24, 24.66], [-0.56, 4.23, 24.83], [-2.96, 2.72, 25.59], [0.18, 9.41, 25.41], [-0.14, 5.94, 25.91], [-2.97, 5.83, 25.48], [0.84, 8.4, 48.69], [-2.18, 7.67, 48.49], [-4.73, 4.18, 48.2], [-5.23, 6.9, 48.38], [-4.63, 4.3, 45.56], [0.61, 8.13, 45.67], [-1.84, 4.76, 45.62], [-2.38, 7.44, 45.52], [-1.84, 4.75, 42.84], [-4.84, 4.07, 42.74], [-2.37, 7.46, 42.74], [-2.9, 10.17, 42.65], [-2.35, 7.45, 39.97], [-2.05, 4.5, 39.88], [0.42, 7.89, 39.88], [-5.05, 3.82, 39.78], [0.43, 7.88, 37.11], [-2.56, 7.2, 37.02], [-5.03, 3.8, 37.02], [-5.55, 6.51, 36.92], [-5.01, 3.79, 34.25], [0.22, 7.63, 34.15], [-2.24, 4.24, 34.15], [-2.77, 6.94, 34.06], [-2.22, 4.33, 31.33], [-5.26, 3.69, 31.3], [-2.72, 6.98, 31.36], [-3.29, 9.56, 30.82], [-1.8, 7.05, 28.09], [-2.5, 4.08, 27.61], [0.34, 8.12, 28.93], [-5.37, 3.75, 28.11], [-2.45, 10.66, 48.69], [-5.47, 9.93, 48.49], [-8.02, 6.44, 48.2], [1.35, 2.38, 48.38], [-7.92, 6.56, 45.56], [-2.68, 10.39, 45.67], [-5.13, 7.02, 45.62], [-5.67, 9.71, 45.52], [-5.13, 7.01, 42.84], [-8.12, 6.33, 42.74], [-5.66, 9.72, 42.74], [3.68, 5.64, 42.65], [-5.64, 9.71, 39.97], [-5.34, 6.76, 39.88], [-2.87, 10.15, 39.88], [-8.34, 6.08, 39.78], [-2.86, 10.14, 37.11], [-5.85, 9.46, 37.02], [-8.31, 6.06, 37.02], [1.02, 1.99, 36.92], [-8.3, 6.05, 34.25], [-3.07, 9.89, 34.15], [-5.53, 6.5, 34.15], [-6.06, 9.21, 34.06], [-5.51, 6.58, 31.31], [-3.86, 12.52, 31.32], [-6.01, 9.25, 31.41], [3.2, 5.02, 31.21], [-5.42, 8.25, 27.75], [-6.85, 6.06, 28.63], [-2.99, 9.47, 27.89], [-4.61, 12.01, 28.29], [4.13, 6.14, 48.69], [1.11, 5.41, 48.49], [-1.44, 1.91, 48.2], [-1.94, 4.64, 48.38], [-1.34, 2.04, 45.56], [3.9, 5.87, 45.67], [1.45, 2.5, 45.62], [0.91, 5.18, 45.52], [1.45, 2.49, 42.84], [-1.55, 1.81, 42.74], [0.92, 5.2, 42.74], [0.39, 7.91, 42.65], [0.94, 5.19, 39.97], [1.24, 2.24, 39.88], [3.71, 5.63, 39.88], [-1.76, 1.55, 39.78], [3.72, 5.62, 37.11], [0.73, 4.94, 37.02], [-1.74, 1.54, 37.02], [-2.26, 4.25, 36.92], [-1.72, 1.53, 34.25], [3.51, 5.37, 34.15], [1.05, 1.98, 34.15], [0.52, 4.68, 34.06], [1.12, 1.9, 31.31], [3.11, 8.03, 31.39], [0.54, 4.61, 31.29], [0.04, 7.47, 31.42], [0.47, 4.52, 28.55], [-8.12, 8.95, 27.99], [2.68, 5.62, 27.83], [2.87, 8.11, 28.59]], "relaxed_positions_A": [[-5.37, 4.73, 7.47], [-2.42, 11.46, 7.31], [-2.27, 8.01, 7.79], [-0.53, 7.91, 7.43], [-7.93, 6.41, 8.24], [-4.9, 13.14, 8.28], [-0.01, 9.66, 8.3], [-2.77, 9.68, 8.41], [-5.26, 6.38, 10.24], [-7.41, 6.29, 10.27], [-2.37, 9.66, 10.32], [-0.5, 9.54, 10.33], [-2.96, 8.08, 11.13], [-4.86, 7.99, 11.2], [-4.94, 4.52, 11.25], [-2.78, 11.26, 11.29], [-0.31, 8.01, 13.11], [-2.47, 7.97, 13.13], [-2.38, 11.28, 13.18], [-5.43, 4.39, 13.24], [-2.96, 9.74, 14.04], [-4.84, 9.63, 14.1], [-4.94, 6.16, 14.15], [-7.71, 6.12, 14.17], [-0.31, 9.64, 16.01], [-2.47, 9.59, 16.03], [-7.31, 6.12, 16.07], [-5.43, 6.02, 16.13], [-2.96, 11.36, 16.94], [-4.84, 11.26, 17.0], [-0.0, 7.78, 17.04], [-2.77, 7.74, 17.07], [-5.24, 4.48, 18.9], [-2.47, 11.22, 18.92], [-2.38, 7.75, 18.97], [-0.5, 7.64, 19.03], [-7.9, 6.2, 19.84], [-4.84, 12.88, 19.9], [-0.0, 9.41, 19.94], [-2.77, 9.37, 19.96], [-5.26, 6.12, 21.77], [-7.43, 6.07, 21.84], [-2.37, 9.38, 21.86], [-0.48, 9.28, 21.93], [-2.94, 7.84, 22.73], [-4.82, 7.73, 22.72], [-4.93, 4.3, 22.78], [-2.82, 10.97, 22.82], [-0.34, 7.7, 24.72], [-2.55, 7.7, 24.77], [-2.37, 11.01, 24.71], [-5.45, 4.16, 24.76], [-3.04, 9.54, 25.71], [-4.88, 9.32, 25.53], [-4.98, 5.95, 25.76], [-7.64, 5.89, 25.48], [-5.37, 11.51, 7.47], [2.52, 4.68, 7.31], [-7.2, 8.01, 7.79], [-5.46, 7.91, 7.43], [1.93, 6.41, 8.24], [0.04, 6.36, 8.28], [-4.94, 9.66, 8.3], [-7.7, 9.68, 8.41], [4.61, 6.38, 10.24], [2.46, 6.29, 10.27], [-7.3, 9.66, 10.32], [-5.43, 9.54, 10.33], [-7.9, 8.08, 11.13], [0.08, 1.21, 11.2], [-4.94, 11.3, 11.25], [2.16, 4.48, 11.29], [-5.24, 8.01, 13.11], [-7.4, 7.97, 13.13], [2.56, 4.5, 13.18], [-5.43, 11.18, 13.24], [1.97, 2.95, 14.04], [0.09, 2.85, 14.1], [-4.94, 12.94, 14.15], [2.16, 6.12, 14.17], [-5.24, 9.64, 16.01], [-7.4, 9.59, 16.03], [2.56, 6.12, 16.07], [-5.43, 12.8, 16.13], [1.97, 4.58, 16.94], [0.09, 4.47, 17.0], [-4.94, 7.78, 17.04], [-7.71, 7.74, 17.07], [-5.24, 11.26, 18.9], [2.46, 4.44, 18.92], [-7.31, 7.75, 18.97], [-5.43, 7.64, 19.03], [1.97, 6.2, 19.84], [0.09, 6.1, 19.9], [-4.94, 9.41, 19.94], [-7.71, 9.37, 19.96], [-5.25, 12.88, 21.79], [2.45, 6.07, 21.83], [-7.33, 9.39, 21.87], [-5.44, 9.3, 21.92], [-7.91, 7.84, 22.72], [0.09, 0.92, 22.76], [-4.97, 11.05, 22.86], [2.13, 4.23, 22.88], [-5.2, 7.73, 24.57], [-7.34, 7.76, 24.7], [2.5, 4.23, 24.82], [-5.48, 10.95, 24.89], [1.87, 2.68, 25.66], [0.13, 2.58, 25.26], [-4.68, 12.68, 25.75], [1.99, 5.81, 25.77], [-0.44, 4.73, 7.47], [-2.42, 4.68, 7.31], [2.67, 8.01, 7.79], [-0.53, 1.12, 7.43], [-3.0, 6.41, 8.24], [-4.9, 6.36, 8.28], [-0.01, 2.88, 8.3], [-2.77, 2.9, 8.41], [-0.33, 6.38, 10.24], [-2.48, 6.29, 10.27], [-2.37, 2.87, 10.32], [-0.5, 2.75, 10.33], [1.97, 8.08, 11.13], [0.08, 7.99, 11.2], [-0.01, 4.52, 11.25], [-2.78, 4.48, 11.29], [-0.31, 1.23, 13.11], [2.46, 7.97, 13.13], [-2.38, 4.5, 13.18], [-0.5, 4.39, 13.24], [-2.96, 2.95, 14.04], [0.09, 9.63, 14.1], [-0.0, 6.16, 14.15], [-2.77, 6.12, 14.17], [-0.31, 2.85, 16.01], [-2.47, 2.81, 16.03], [-2.38, 6.12, 16.07], [-0.5, 6.02, 16.13], [-2.96, 4.58, 16.94], [-4.84, 4.47, 17.0], [-0.0, 1.0, 17.04], [2.16, 7.74, 17.07], [-0.31, 4.48, 18.9], [-2.47, 4.44, 18.92], [2.56, 7.75, 18.97], [-0.5, 0.86, 19.03], [-2.96, 6.2, 19.84], [-4.84, 6.1, 19.9], [-0.0, 2.63, 19.94], [-2.77, 2.59, 19.96], [-0.31, 6.12, 21.79], [-2.47, 6.09, 21.82], [-2.38, 2.57, 21.86], [-0.49, 2.51, 21.94], [1.98, 7.82, 22.78], [0.09, 7.72, 22.79], [-0.02, 4.31, 22.82], [-2.78, 4.21, 22.76], [-0.34, 0.89, 24.67], [2.44, 7.69, 24.82], [-2.46, 4.23, 24.66], [-0.56, 4.22, 24.83], [-2.97, 2.71, 25.58], [0.18, 9.39, 25.38], [-0.15, 5.94, 25.9], [-2.96, 5.82, 25.48], [0.85, 8.44, 48.77], [-2.17, 7.71, 48.56], [-4.72, 4.21, 48.28], [-5.21, 6.94, 48.45], [-4.61, 4.34, 45.63], [0.62, 8.17, 45.75], [-1.83, 4.8, 45.7], [-2.37, 7.48, 45.6], [-1.83, 4.79, 42.91], [-4.82, 4.11, 42.82], [-2.35, 7.5, 42.82], [-2.88, 10.2, 42.72], [-2.33, 7.49, 40.05], [-2.04, 4.54, 39.96], [0.43, 7.93, 39.96], [-5.03, 3.85, 39.86], [0.45, 7.92, 37.19], [-2.54, 7.24, 37.09], [-5.01, 3.84, 37.09], [-5.54, 6.55, 37.0], [-4.99, 3.83, 34.33], [0.24, 7.67, 34.23], [-2.23, 4.27, 34.23], [-2.76, 6.98, 34.14], [-2.22, 4.36, 31.41], [-5.27, 3.71, 31.35], [-2.71, 7.0, 31.43], [-3.3, 9.56, 30.92], [-1.73, 7.06, 28.09], [-2.5, 4.06, 27.59], [0.38, 8.17, 28.98], [-5.38, 3.8, 28.19], [-2.44, 10.7, 48.77], [-5.46, 9.97, 48.56], [-8.01, 6.48, 48.28], [1.37, 2.42, 48.45], [-7.9, 6.6, 45.63], [-2.67, 10.43, 45.75], [-5.12, 7.06, 45.7], [-5.66, 9.74, 45.6], [-5.12, 7.05, 42.91], [-8.11, 6.37, 42.82], [-5.64, 9.76, 42.82], [3.7, 5.68, 42.72], [-5.62, 9.75, 40.05], [-5.33, 6.8, 39.96], [-2.86, 10.19, 39.96], [-8.32, 6.12, 39.86], [-2.84, 10.18, 37.19], [-5.83, 9.5, 37.09], [-8.3, 6.1, 37.09], [1.04, 2.03, 37.0], [-8.28, 6.09, 34.33], [-3.05, 9.93, 34.23], [-5.52, 6.54, 34.23], [-6.05, 9.24, 34.14], [-5.53, 6.59, 31.4], [-3.87, 12.54, 31.37], [-6.01, 9.27, 31.48], [3.2, 5.04, 31.32], [-5.37, 8.22, 27.76], [-6.84, 6.08, 28.71], [-2.96, 9.48, 27.86], [-4.61, 11.99, 28.32], [4.14, 6.18, 48.77], [1.12, 5.45, 48.56], [-1.43, 1.95, 48.28], [-1.92, 4.68, 48.45], [-1.32, 2.08, 45.63], [3.91, 5.91, 45.75], [1.46, 2.53, 45.7], [0.92, 5.22, 45.6], [1.46, 2.53, 42.91], [-1.53, 1.85, 42.82], [0.94, 5.24, 42.82], [0.41, 7.94, 42.72], [0.96, 5.22, 40.05], [1.25, 2.28, 39.96], [3.72, 5.67, 39.96], [-1.74, 1.59, 39.86], [3.74, 5.66, 37.19], [0.74, 4.97, 37.09], [-1.72, 1.58, 37.09], [-2.25, 4.29, 37.0], [-1.7, 1.57, 34.33], [3.53, 5.41, 34.23], [1.06, 2.01, 34.23], [0.53, 4.72, 34.14], [1.11, 1.93, 31.42], [3.12, 8.04, 31.44], [0.55, 4.64, 31.33], [0.05, 7.51, 31.48], [0.49, 4.49, 28.61], [-8.08, 8.95, 27.97], [2.66, 5.62, 27.82], [2.9, 8.1, 28.63]], "largest_force_eV_per_A": 0.057}, "notes_on_the_results": {"warnings": ["The joined cell has rearranged, moving an atom of Se in NaInSe₂ by 1.5 Å, and another search could end elsewhere."]}, "run_times": ["structure search with the learned potential PET-MAD and D3 (264 atoms): 561 s on 16 vCPUs (AMD EPYC).", "r²SCAN+rVV10 potentials and edges of a bulk crystal in our DFT code, 2 runs (4 to 8 atoms): 4 to 10 s each on 16 vCPUs (AMD EPYC).", "HSE06 band edges of a bulk crystal in our DFT code, 2 runs (4 to 8 atoms): 5 to 7 s each on 16 vCPUs (AMD EPYC).", "r²SCAN+rVV10 relaxation of a slab in our DFT code, 3 runs (96 to 264 atoms): 94 to 1,143 s each on 16 vCPUs (AMD EPYC).", "r²SCAN+rVV10 single point of a slab in our DFT code, 3 runs (96 to 264 atoms): 93 to 756 s each on 16 vCPUs (AMD EPYC, Intel Xeon)."]}